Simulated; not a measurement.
{"material": "I4/mmm WSi₂(101) on R3c LiTaO₃(11-20)", "family": "metals on semiconductors and insulators", "design": {"substrate": "LiTaO3", "film": "WSi2", "fit": 1}, "method": "One abrupt interface between two stoichiometric slabs in vacuum, at 0 K, with the film strained to the substrate. Each crystal was relaxed beforehand in r²SCAN+rVV10 in VASP. The learned potential PET-MAD ranked its faces and endings, and with D3 chose the arrangement, and but for a ferromagnet set the film's thinning and inner displacements and each slab's far face, which DFT holds as they are. r²SCAN+rVV10 in our DFT code (PAW, 480 eV, dipole correction) relaxed up to 6 Å on each side of the interface, and the same atoms of each slab alone, for up to three pairs of endings. The values are those of the pair with the highest work of separation less what its two cuts cost in the potential. Band edges are those of the unstrained bulk crystals in HSE06, plus any spin–orbit shift from r²SCAN in VASP, lined up by the atoms' potentials in each slab's middle, and followed to the interface along any field there.", "check_against_measurements": {"summary": "The barriers were compared with published measurements on 249 pairs, whatever face was measured and with a pair's two barriers related by its measured gap, and were 0.45 eV off for electrons and 0.53 for holes (root mean square), with the largest misses on wide gaps. Their differences between two substrates under one metal beat predicting none, though for electrons only narrowly without the gaps of over 5 eV, but those between two metals on one substrate didn't: they were 0.44 eV off against 0.38, though 70% of those measured at 0.2 eV or more had the right sign. The works were compared with those of 62 pairs, mostly from liquid drops on ceramics or glass and then raised by 28% (the median by which the solid metals' calculated surface energies exceed their liquids' measured surface tensions), and were 0.76 J/m² too high on average, most of all on nitrides, SiC and diamond, and their differences were worse than predicting none (1.04 against 0.54 J/m²). The dipole is unchecked. Where two metals' barriers were calculated to differ by 0.65 eV or more, the measured difference was typically a third of that, so a ranking of metals is the calculation's, and may not hold in real contacts. The 25 electron barriers that were calculated at 0.6 eV or less, with 1.5 eV or more for holes, were 0.5 eV too low on average. About a fifth of the library was added after this comparison: most of its magnets, ordered alloys and semimetals, every crystal of over 24 atoms, and those with Pr, Nd or a noble gas. Eleven electron barriers with those metals, seven of them Cr's, were then 0.77 eV off, or 0.43 without Cr on BN, which was 2.2 eV too low. Three more were stopped unfinished.", "properties": {"electron barrier": {"bar": "missed, with an error in a change of substrate of 0.63 eV, against a bar of 0.40 and 1.31 for predicting no change", "least_change_taken_as_resolved": "0.65 eV"}, "hole barrier": {"bar": "missed, with an error in a change of substrate of 0.80 eV, against a bar of 0.40 and 1.71 for predicting no change", "least_change_taken_as_resolved": "0.8 eV"}}, "failed": {"a barrier's change between two metals on one substrate": "an error of 0.44 eV, against a bar of 0.40 and 0.38 for predicting no change", "work of separation": "an error in a change of 1.04 J/m², against a bar of 0.45 and 0.54 for predicting no change"}}, "known_limit": "Against measurements of liquid metals on crystals with a gap, this method's works of separation did worse than predicting no change. They are those of ideal, clean faces, and can be many times the measured ones, above all on diamond, SiC and nitrides. Where a line on other endings gives only their values, their warnings weren't printed. Such an ending may have a field, charge in its bands, next to no gap or rearranged atoms, as about half of those in a test of junctions did. Our DFT code often warns that a k-mesh, which is shifted off Γ, lacks the crystal's symmetry. For 107 bulk crystals with that warning, the HSE06 gaps were within 0.1 eV of VASP's. Its effect on the slabs is untested.", "warnings": ["Nothing tests whether the two crystals would react, or whether this interface could be grown. Other faces, endings or oxygen contents can give very different values."], "substrate": {"formula": "LiTaO3", "space_group": "R3c", "lattice_lengths_A": [5.113, 5.113, 13.757], "face": "(11-20)", "cells_in_the_ending": 1, "outer_planes_before_relaxing": "O₂, O at 0.3 Å, Li₂Ta₂ at 1.0 Å, O₂ at 1.8 Å", "hse06_gap_eV": 5.24, "spin_orbit_coupling_included": true, "bare_ionisation_energy_eV": 8.36, "bare_electron_affinity_eV": 3.11}, "film": {"formula": "WSi2", "space_group": "I4/mmm", "lattice_lengths_A": [3.204, 3.204, 7.795], "face": "(101)", "cells_in_the_ending": 1, "outer_planes_before_relaxing": "Si, W at 1.0 Å, Si at 2.0 Å, Si at 3.0 Å", "bare_work_function_eV": 5.17}, "fit": "6 cells of WSi₂(101) on 2 of LiTaO₃(11-20), with [11-1] along [1-100], in 81.2 Å² and 232 atoms; the film is strained by +3.1% and −2.8% in the plane and +0.1% along its normal", "values": {"electron_barrier_eV": 0.96, "hole_barrier_eV": 4.28, "work_of_separation_J_per_m2": 1.35, "shortest_distance_across_A": 1.68, "interface_dipole_eV": 1.09}, "standard_errors": {}, "definitions": {"electron_barrier_eV": "The substrate's conduction edge less the Fermi level.", "hole_barrier_eV": "The Fermi level less the substrate's valence edge.", "work_of_separation_J_per_m2": "The energy to part the interface into two relaxed slabs, with the film still strained.", "shortest_distance_across_A": "The shortest distance between an atom of the substrate and one of the film.", "interface_dipole_eV": "How far joining raises the film's levels against the substrate's, from where a common vacuum level puts them."}, "search": ["the learned potential PET-MAD, with D3's dispersion, relaxed 32 placings of 2 pairs of endings, and has a work of separation of 1.36 J/m² for this one", "LiTaO₃ ends, before relaxing and in one cell of its face, in O₂, O at 0.3 Å, Li₂Ta₂ at 1.0 Å, O₂ at 1.8 Å", "WSi₂ ends, before relaxing and in one cell of its face, in Si, W at 1.0 Å, Si at 2.0 Å, Si at 3.0 Å"], "other_endings": ["in the same DFT with LiTaO₃ ending in O, O at 0.7 Å, O at 1.0 Å, Li₂Ta₂ at 1.6 Å, which ranks 0.26 J/m² behind: electron barrier 0.89 eV, hole barrier 4.36 eV, dipole +0.47 eV and work of separation 1.07 J/m²"], "bonding": "shortest distance across 1.68 Å (Si–O, the film's atom first); contacts within 1.17 times their covalent radii and 0.7 Å of both atoms' shortest: Si–O 4.9 per nm² at 1.68–1.71 Å, W–O 2.5 per nm² at 2.40–2.59 Å, Si–Li 1.2 per nm² at 2.57 Å, Si–Ta 2.5 per nm² at 2.71–2.82 Å, W–Ta 3.7 per nm² at 2.91–3.31 Å", "structure": {"cell_A": [[-4.793, 7.446, 0.0], [-6.114, -7.446, 0.0], [0.0, 0.0, 44.8]], "symbols": "O O O Li Li Ta Ta O O O O O O Li Li Ta Ta O O O O O O Li Li Ta Ta O O O O O O Li Li Ta Ta O O O O O O Li Li Ta Ta O O O O O O Li Li Ta Ta O O O O O O Li Li Ta Ta O O O O O O Li Li Ta Ta O O O O O O Li Li Ta Ta O O O O O O Li Li Ta Ta O O O O O O Li Li Ta Ta O O O O O O Li Li Ta Ta O O O O O O Li Li Ta Ta O O O O O O Li Li Ta Ta O O O O O O Li Li Ta Ta O O O O O O Li Li Ta Ta O O O Si W Si Si W Si Si W Si Si W Si Si W Si Si W Si Si W Si Si W Si Si W Si Si W Si Si W Si Si W Si Si W Si Si W Si Si W Si Si W Si Si W Si Si W Si Si W Si Si W Si Si W Si Si W Si Si W Si Si W Si", "substrate_atoms": 160, "positions_from_the_learned_potential_A": [[-3.99, 1.0, 6.53], [-7.88, -2.13, 6.64], [-5.99, -4.05, 6.77], [-2.83, 3.69, 7.24], [-2.82, -0.28, 7.22], [-6.32, -2.28, 7.55], [-6.07, -5.87, 7.45], [-6.13, -0.31, 7.59], [-1.95, 2.04, 8.3], [-3.79, 4.83, 8.48], [-7.1, -2.74, 9.18], [-4.7, 1.89, 9.13], [-8.66, -0.3, 9.35], [-5.28, 0.11, 10.16], [-5.02, 3.65, 10.09], [-2.8, 1.63, 9.93], [-8.8, -2.09, 10.01], [-2.95, 3.41, 10.64], [-4.39, 5.75, 10.95], [-1.36, 1.02, 10.98], [-4.13, 1.06, 11.57], [-7.79, -1.76, 11.66], [-6.33, -4.02, 11.93], [-8.48, -3.7, 12.58], [-2.69, 0.02, 12.58], [-5.98, -2.09, 12.58], [-6.31, -5.82, 12.58], [-6.0, -0.29, 13.23], [-2.01, 1.98, 13.49], [-3.79, 4.75, 13.57], [-7.18, -2.69, 14.14], [-4.74, 1.98, 14.23], [-8.73, -0.29, 14.48], [-5.42, 0.02, 15.14], [-5.09, 3.74, 15.14], [-2.92, 1.63, 15.14], [-8.71, -2.09, 15.14], [-2.94, 3.43, 15.79], [-4.41, 5.71, 16.04], [-1.4, 1.03, 16.13], [-4.12, 1.03, 16.7], [-7.79, -1.74, 16.78], [-6.33, -4.02, 17.04], [-8.48, -3.7, 17.69], [-2.69, 0.02, 17.69], [-5.98, -2.09, 17.69], [-6.31, -5.82, 17.69], [-6.0, -0.29, 18.35], [-2.01, 1.98, 18.6], [-3.79, 4.75, 18.69], [-7.18, -2.69, 19.25], [-4.74, 1.98, 19.34], [-8.73, -0.29, 19.59], [-5.42, 0.02, 20.25], [-5.09, 3.74, 20.25], [-2.92, 1.63, 20.25], [-8.71, -2.09, 20.25], [-2.94, 3.43, 20.9], [-4.4, 5.72, 21.22], [-1.35, 1.07, 21.25], [-4.08, 1.03, 21.88], [-7.79, -1.78, 21.9], [-6.21, -4.03, 22.26], [-8.45, -3.51, 22.8], [-2.78, -0.22, 22.83], [-5.94, -2.08, 22.83], [-6.3, -5.88, 22.73], [-6.11, -0.25, 23.38], [-1.99, 2.18, 23.74], [-3.68, 4.93, 23.84], [-7.18, -2.65, 24.43], [-4.83, 1.82, 24.53], [-8.31, -0.24, 24.96], [-6.13, 0.12, 25.26], [-5.41, 3.46, 25.5], [-3.03, 1.7, 25.16], [-8.64, -2.11, 25.6], [-3.32, 3.52, 26.09], [-4.42, 5.99, 26.06], [-1.78, 1.3, 26.68], [-9.45, 1.0, 6.53], [-2.43, -2.13, 6.64], [-5.33, 3.39, 6.77], [-3.49, -3.76, 7.24], [-8.28, -0.28, 7.22], [-5.66, 5.17, 7.55], [-5.41, 1.57, 7.45], [-0.67, -0.31, 7.59], [-7.4, 2.04, 8.3], [-4.45, -2.61, 8.48], [-6.44, 4.71, 9.18], [-5.36, -5.56, 9.13], [-3.21, -0.3, 9.35], [-10.73, 0.11, 10.16], [-5.68, -3.8, 10.09], [-8.25, 1.63, 9.93], [-3.35, -2.09, 10.01], [-3.61, -4.04, 10.64], [-5.05, -1.69, 10.95], [-6.81, 1.02, 10.98], [-9.58, 1.06, 11.57], [-2.33, -1.76, 11.66], [-5.67, 3.43, 11.93], [-7.82, 3.74, 12.58], [-8.15, 0.02, 12.58], [-5.32, 5.35, 12.58], [-5.65, 1.63, 12.58], [-0.55, -0.29, 13.23], [-7.46, 1.98, 13.49], [-4.45, -2.69, 13.57], [-6.52, 4.75, 14.14], [-5.4, -5.46, 14.23], [-3.27, -0.29, 14.48], [-10.87, 0.02, 15.14], [-5.75, -3.7, 15.14], [-8.38, 1.63, 15.14], [-3.25, -2.09, 15.14], [-3.6, -4.02, 15.79], [-5.07, -1.74, 16.04], [-6.85, 1.03, 16.13], [-9.58, 1.03, 16.7], [-2.34, -1.74, 16.78], [-5.67, 3.43, 17.04], [-7.82, 3.74, 17.69], [-8.15, 0.02, 17.69], [-5.32, 5.35, 17.69], [-5.65, 1.63, 17.69], [-0.55, -0.29, 18.35], [-7.46, 1.98, 18.6], [-4.45, -2.69, 18.69], [-6.52, 4.75, 19.25], [-5.4, -5.46, 19.34], [-3.27, -0.29, 19.59], [-10.87, 0.02, 20.25], [-5.75, -3.7, 20.25], [-8.38, 1.63, 20.25], [-3.25, -2.09, 20.25], [-3.6, -4.02, 20.9], [-5.08, -1.73, 21.16], [-6.8, 1.07, 21.21], [-9.51, 1.01, 21.89], [-2.31, -1.8, 21.9], [-5.61, 3.44, 22.29], [-3.01, -3.57, 22.83], [-8.15, -0.14, 22.9], [-5.25, 5.34, 22.89], [-5.69, 1.59, 22.73], [-0.63, -0.26, 23.43], [-7.46, 2.02, 23.77], [-4.34, -2.37, 23.75], [-6.51, 4.83, 24.54], [-5.53, -5.67, 24.59], [-2.91, -0.18, 24.87], [-0.43, 0.1, 25.35], [-5.94, -3.82, 25.34], [-8.54, 1.72, 25.32], [-3.26, -2.06, 25.55], [-4.04, -3.84, 25.69], [-5.04, -1.17, 25.96], [-6.72, 2.19, 26.45], [-3.78, -1.37, 38.27], [-5.77, 0.05, 37.33], [-3.31, 0.23, 36.42], [-2.85, -2.07, 35.44], [-4.82, -0.66, 34.41], [-2.35, -0.49, 33.44], [-4.28, 0.94, 32.46], [-3.84, -1.38, 31.48], [-5.83, 0.03, 30.46], [-3.34, 0.16, 29.55], [-7.37, -0.86, 28.61], [-4.92, -0.74, 27.57], [-6.17, 2.36, 38.27], [-3.37, -3.67, 37.33], [-5.7, 3.95, 36.42], [-5.25, 1.65, 35.44], [-7.22, 3.06, 34.41], [-4.75, 3.24, 33.44], [-6.67, 4.66, 32.45], [-6.24, 2.35, 31.48], [-3.4, -3.67, 30.46], [-5.68, 3.94, 29.4], [-4.94, -4.57, 28.62], [-7.36, 3.08, 27.73], [-1.74, 1.12, 38.27], [-3.73, 2.53, 37.33], [-7.38, -4.74, 36.42], [-0.82, 0.41, 35.44], [-2.78, 1.82, 34.41], [-6.43, -5.45, 33.44], [-2.24, 3.42, 32.46], [-1.81, 1.11, 31.49], [-3.8, 2.52, 30.47], [-7.37, -4.69, 29.53], [-5.29, 1.57, 28.55], [-2.88, 1.79, 27.93], [-4.14, 4.84, 38.27], [-1.33, -1.19, 37.33], [-9.78, -1.01, 36.42], [-3.21, 4.13, 35.44], [-5.18, 5.54, 34.41], [-8.82, -1.73, 33.44], [-4.64, 7.14, 32.47], [-4.2, 4.83, 31.46], [-1.36, -1.21, 30.45], [-9.82, -1.01, 29.5], [-2.83, -2.08, 28.49], [-5.16, 5.71, 27.55], [-5.81, -3.85, 38.27], [-7.8, -2.43, 37.33], [-5.34, -2.25, 36.42], [-4.89, -4.55, 35.44], [-6.86, -3.14, 34.41], [-4.39, -2.97, 33.44], [-6.32, -1.54, 32.46], [-5.89, -3.84, 31.49], [-7.88, -2.44, 30.47], [-5.35, -2.26, 29.48], [-3.25, 4.12, 28.5], [-6.92, -3.08, 27.63], [-8.21, -0.13, 38.27], [-5.41, -6.16, 37.33], [-7.74, 1.47, 36.42], [-7.29, -0.83, 35.44], [-9.26, 0.58, 34.41], [-6.78, 0.76, 33.44], [-8.71, 2.19, 32.46], [-8.29, -0.13, 31.5], [-5.45, -6.16, 30.5], [-7.77, 1.44, 29.52], [-0.83, 0.46, 28.63], [-9.31, 0.64, 27.69]], "relaxed_positions_A": [[-3.99, 1.0, 6.53], [-7.88, -2.13, 6.64], [-5.99, -4.05, 6.77], [-2.83, 3.69, 7.24], [-2.82, -0.28, 7.22], [-6.32, -2.28, 7.55], [-6.07, -5.87, 7.45], [-6.13, -0.31, 7.59], [-1.95, 2.04, 8.3], [-3.79, 4.83, 8.48], [-7.1, -2.74, 9.18], [-4.7, 1.89, 9.13], [-8.66, -0.3, 9.35], [-5.28, 0.11, 10.16], [-5.02, 3.65, 10.09], [-2.8, 1.63, 9.93], [-8.8, -2.09, 10.01], [-2.95, 3.41, 10.64], [-4.39, 5.75, 10.95], [-1.36, 1.02, 10.98], [-4.13, 1.06, 11.57], [-7.79, -1.76, 11.66], [-6.33, -4.02, 11.93], [-8.48, -3.7, 12.58], [-2.69, 0.02, 12.58], [-5.98, -2.09, 12.58], [-6.31, -5.82, 12.58], [-6.0, -0.29, 13.23], [-2.01, 1.98, 13.49], [-3.79, 4.75, 13.57], [-7.18, -2.69, 14.14], [-4.74, 1.98, 14.23], [-8.73, -0.29, 14.48], [-5.42, 0.02, 15.14], [-5.09, 3.74, 15.14], [-2.92, 1.63, 15.14], [-8.71, -2.09, 15.14], [-2.94, 3.43, 15.79], [-4.41, 5.71, 16.04], [-1.4, 1.03, 16.13], [-4.12, 1.03, 16.7], [-7.79, -1.74, 16.78], [-6.33, -4.02, 17.04], [-8.48, -3.7, 17.69], [-2.69, 0.02, 17.69], [-5.98, -2.09, 17.69], [-6.31, -5.82, 17.69], [-6.0, -0.29, 18.35], [-2.01, 1.98, 18.6], [-3.79, 4.75, 18.69], [-7.18, -2.69, 19.25], [-4.74, 1.98, 19.34], [-8.73, -0.29, 19.59], [-5.42, 0.02, 20.25], [-5.09, 3.74, 20.25], [-2.92, 1.63, 20.25], [-8.71, -2.09, 20.25], [-2.94, 3.43, 20.9], [-4.39, 5.71, 21.2], [-1.35, 1.08, 21.22], [-4.08, 1.02, 21.85], [-7.78, -1.78, 21.87], [-6.22, -4.02, 22.24], [-8.42, -3.48, 22.85], [-2.81, -0.26, 22.87], [-5.92, -2.09, 22.84], [-6.3, -5.87, 22.74], [-6.11, -0.24, 23.36], [-1.99, 2.18, 23.71], [-3.66, 4.98, 23.83], [-7.15, -2.6, 24.42], [-4.82, 1.83, 24.51], [-8.28, -0.18, 24.98], [-6.19, 0.06, 25.25], [-5.39, 3.49, 25.51], [-3.01, 1.72, 25.15], [-8.55, -2.09, 25.73], [-3.29, 3.5, 26.04], [-4.37, 5.89, 26.13], [-1.79, 1.32, 26.69], [-9.45, 1.0, 6.53], [-2.43, -2.13, 6.64], [-5.33, 3.39, 6.77], [-3.49, -3.76, 7.24], [-8.28, -0.28, 7.22], [-5.66, 5.17, 7.55], [-5.41, 1.57, 7.45], [-0.67, -0.31, 7.59], [-7.4, 2.04, 8.3], [-4.45, -2.61, 8.48], [-6.44, 4.71, 9.18], [-5.36, -5.56, 9.13], [-3.21, -0.3, 9.35], [-10.73, 0.11, 10.16], [-5.68, -3.8, 10.09], [-8.25, 1.63, 9.93], [-3.35, -2.09, 10.01], [-3.61, -4.04, 10.64], [-5.05, -1.69, 10.95], [-6.81, 1.02, 10.98], [-9.58, 1.06, 11.57], [-2.33, -1.76, 11.66], [-5.67, 3.43, 11.93], [-7.82, 3.74, 12.58], [-8.15, 0.02, 12.58], [-5.32, 5.35, 12.58], [-5.65, 1.63, 12.58], [-0.55, -0.29, 13.23], [-7.46, 1.98, 13.49], [-4.45, -2.69, 13.57], [-6.52, 4.75, 14.14], [-5.4, -5.46, 14.23], [-3.27, -0.29, 14.48], [-10.87, 0.02, 15.14], [-5.75, -3.7, 15.14], [-8.38, 1.63, 15.14], [-3.25, -2.09, 15.14], [-3.6, -4.02, 15.79], [-5.07, -1.74, 16.04], [-6.85, 1.03, 16.13], [-9.58, 1.03, 16.7], [-2.34, -1.74, 16.78], [-5.67, 3.43, 17.04], [-7.82, 3.74, 17.69], [-8.15, 0.02, 17.69], [-5.32, 5.35, 17.69], [-5.65, 1.63, 17.69], [-0.55, -0.29, 18.35], [-7.46, 1.98, 18.6], [-4.45, -2.69, 18.69], [-6.52, 4.75, 19.25], [-5.4, -5.46, 19.34], [-3.27, -0.29, 19.59], [-10.87, 0.02, 20.25], [-5.75, -3.7, 20.25], [-8.38, 1.63, 20.25], [-3.25, -2.09, 20.25], [-3.6, -4.02, 20.9], [-5.07, -1.73, 21.13], [-6.79, 1.09, 21.18], [-9.52, 1.01, 21.87], [-2.31, -1.8, 21.87], [-5.59, 3.45, 22.25], [-2.97, -3.54, 22.86], [-8.21, -0.21, 22.96], [-5.22, 5.34, 22.91], [-5.69, 1.6, 22.74], [-0.63, -0.25, 23.41], [-7.45, 2.05, 23.72], [-4.31, -2.37, 23.7], [-6.49, 4.84, 24.51], [-5.52, -5.67, 24.56], [-2.87, -0.18, 24.89], [-0.47, -0.0, 25.37], [-5.96, -3.8, 25.33], [-8.5, 1.76, 25.28], [-3.24, -2.04, 25.59], [-4.06, -3.83, 25.67], [-4.99, -1.15, 25.94], [-6.75, 2.19, 26.42], [-3.75, -1.43, 38.3], [-5.74, -0.02, 37.36], [-3.28, 0.16, 36.45], [-2.83, -2.14, 35.47], [-4.8, -0.72, 34.44], [-2.33, -0.55, 33.48], [-4.26, 0.87, 32.49], [-3.82, -1.44, 31.5], [-5.8, -0.03, 30.48], [-3.33, 0.11, 29.56], [-7.37, -0.9, 28.59], [-4.95, -0.79, 27.57], [-6.15, 2.29, 38.3], [-3.35, -3.74, 37.36], [-5.68, 3.89, 36.45], [-5.23, 1.59, 35.47], [-7.2, 3.0, 34.44], [-4.72, 3.17, 33.48], [-6.65, 4.59, 32.47], [-6.2, 2.29, 31.49], [-3.39, -3.73, 30.48], [-5.68, 3.89, 29.43], [-4.92, -4.61, 28.63], [-7.34, 3.03, 27.76], [-1.72, 1.05, 38.3], [-3.71, 2.47, 37.36], [-7.36, -4.8, 36.45], [-0.79, 0.35, 35.47], [-2.76, 1.76, 34.44], [-6.4, -5.51, 33.48], [-2.22, 3.35, 32.49], [-1.79, 1.05, 31.52], [-3.75, 2.46, 30.51], [-7.35, -4.74, 29.54], [-5.29, 1.54, 28.56], [-2.85, 1.75, 27.96], [-4.11, 4.77, 38.3], [-1.31, -1.26, 37.36], [-9.76, -1.08, 36.45], [-3.19, 4.07, 35.47], [-5.16, 5.48, 34.44], [-8.8, -1.79, 33.48], [-4.62, 7.07, 32.49], [-4.18, 4.76, 31.5], [-1.34, -1.28, 30.48], [-9.79, -1.07, 29.54], [-2.83, -2.11, 28.47], [-5.16, 5.67, 27.61], [-5.79, -3.91, 38.3], [-7.78, -2.5, 37.36], [-5.32, -2.32, 36.45], [-4.87, -4.62, 35.47], [-6.84, -3.21, 34.44], [-4.37, -3.03, 33.48], [-6.3, -1.6, 32.49], [-5.86, -3.91, 31.52], [-7.83, -2.49, 30.49], [-5.34, -2.31, 29.48], [-3.24, 4.06, 28.57], [-6.93, -3.16, 27.62], [-8.19, -0.19, 38.3], [-5.39, -6.22, 37.36], [-7.72, 1.41, 36.45], [-7.27, -0.9, 35.47], [-9.23, 0.52, 34.44], [-6.76, 0.69, 33.48], [-8.69, 2.12, 32.49], [-8.26, -0.19, 31.53], [-5.41, -6.21, 30.52], [-7.74, 1.39, 29.53], [-0.83, 0.4, 28.68], [-9.3, 0.57, 27.71]], "largest_force_eV_per_A": 0.055}, "run_times": ["structure search with the learned potential PET-MAD and D3 (232 atoms): 708 s on 16 vCPUs (AMD EPYC).", "r²SCAN+rVV10 potentials and edges of a bulk crystal in our DFT code (10 atoms): 17 s on 16 vCPUs (Intel Xeon).", "HSE06 band edges of a bulk crystal in our DFT code (10 atoms): 10 s on 16 vCPUs (AMD EPYC).", "r²SCAN+rVV10 relaxation of a slab in our DFT code, 5 runs (72 to 232 atoms): 53 to 1,406 s each on 16 vCPUs (AMD EPYC, Intel Xeon).", "r²SCAN+rVV10 single point of a slab in our DFT code, 2 runs (232 atoms): 189 to 236 s each on 60 vCPUs (AMD EPYC).", "r²SCAN+rVV10 single point of a slab in our DFT code, 3 runs (72 to 160 atoms): 31 to 139 s each on 16 vCPUs (AMD EPYC)."]}